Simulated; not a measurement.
{"formula": "CsLi2(SH)3", "space_group": "P2_1/m", "property": "Bader charges", "method": {"name": "r²SCAN, with Bader's analysis of the density", "program": "our DFT code", "known_error": "In our tests on over 100 crystals, our DFT code's and VASP's mean charges of an element differed by 0.01 e in the median, and by about 0.3 e at most, in perchlorates, where our DFT code's match a calculation with all the electrons."}, "notes": ["Sites are numbered by element in the order of the structure's list, and are given only where an element's atoms differ by 0.05 e or more.", "A Bader charge is not an oxidation state: in a salt it's usually smaller, and in an alloy it also counts how the atoms share the space.", "Our own script averages the atoms' charges, and gives any maximum of the density on a bond between two like atoms of a non-metal or metalloid to those atoms.", "The remaining notes are on the crystal's structure and ground state.", "The gap in r²SCAN is typically 20 to 30% too narrow, by our tests."], "structure": {"cell": {"a": 7.433, "b": 6.193, "c": 7.841, "beta": 102.04}, "sites": [["Cs", "2e", 0.1601, 0.25, 0.2907], ["Li", "4f", 0.3563, -0.0006, 0.8187], ["H", "2e", 0.5897, 0.25, 0.5364], ["H", "2e", 0.7808, 0.25, 0.8855], ["H", "2e", 1.0001, 0.25, 0.6659], ["S", "2e", 0.1074, 0.25, 0.8277], ["S", "2e", 0.6124, 0.25, 0.9256], ["S", "2e", 0.7031, 0.25, 0.4237]], "relaxed_in": "r²SCAN", "starting_structure": "a guess, made by putting other elements into another crystal's structure, and relaxing or resizing it with learned potentials"}, "values": {"mean_charges_e": {"Cs": 0.85, "Li": 0.88, "H": -0.03, "S": -0.85}, "charges_of_unlike_sites_e": {"H1": -0.06, "H2": 0.02, "H3": -0.03, "S1": -0.82, "S2": -0.93, "S3": -0.79}, "mean_basin_volumes_Å3": {"Cs": 39.5, "Li": 3.7, "H": 6.9, "S": 36.3}}, "ground_state": {"method": "r²SCAN", "program": "our DFT code", "energy_above_hull_meV_per_atom": 0, "magnetic_order": "none"}, "run_times": {"this_property": ["Our DFT code, r²SCAN single point with Bader charges (18 atoms, 120 k-points): 7 s on 16 vCPUs (AMD EPYC)."]}}